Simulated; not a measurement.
{"formula": "TlP15", "space_group": "P-1", "property": "electric field gradients and quadrupole couplings", "method": {"name": "r²SCAN+rVV10", "program": "dft", "known_error": "In our tests on 74 crystals, 83 quadrupole couplings of various elements lay typically 10% from the measured ones, and within 25% four times in five, though small ones can be far off."}, "notes": ["The gradients are for atoms at rest. Vzz is the tensor's principal value of largest size. A site's number counts its element's sites in the structure's order.", "Spin–orbit coupling is left out, which can move the gradients at and beside Tl. In our tests it moved some heavy elements' by next to nothing, and Bi's in Bi₂Se₃ by over half.", "We haven't compared a gradient at Tl with measurement, so the known error doesn't cover it.", "The remaining notes are on the crystal's structure and ground state.", "The gap in r²SCAN+rVV10 is typically 20 to 30% too narrow, by our tests."], "caution": "Some of these results are doubtful; see the notes after them.", "structure": {"cell": {"a": 7.177, "b": 9.2, "c": 11.815, "alpha": 89.3, "beta": 102.32, "gamma": 108.48}, "sites": [["Tl", "2i", 0.2142, 0.207, 0.0011], ["P", "2i", 0.0092, 0.3438, 0.4084], ["P", "2i", 0.0241, 0.4325, 0.8295], ["P", "2i", 0.0284, 0.8942, 0.6504], ["P", "2i", 0.105, 0.765, 0.2984], ["P", "2i", 0.1153, 0.901, 0.8372], ["P", "2i", 0.2147, 0.5876, 0.7278], ["P", "2i", 0.2467, 0.4935, 0.1795], ["P", "2i", 0.2814, 0.8767, 0.1717], ["P", "2i", 0.3033, 0.4601, 0.3693], ["P", "2i", 0.3144, 0.9847, 0.5899], ["P", "2i", 0.3349, 0.6912, 0.4349], ["P", "2i", 0.3466, 0.7962, 0.8486], ["P", "2i", 0.3868, 0.2307, 0.6303], ["P", "2i", 0.4657, 0.0888, 0.2753], ["P", "2i", 0.4806, 0.7304, 0.18]], "relaxed_in": "r²SCAN+rVV10", "starting_structure": "a guess, made by putting other elements into another crystal's structure, and relaxing or resizing it with learned potentials"}, "values": {"sites": {"Tl": {"Vzz_1e21_V_per_m2": -9.13, "asymmetry": 0.41}, "P1": {"Vzz_1e21_V_per_m2": -9.32, "asymmetry": 0.37, "Vzz_axis": "at 70° to its shortest bond (to P)"}, "P2": {"Vzz_1e21_V_per_m2": -9.22, "asymmetry": 0.35, "Vzz_axis": "at 65° to its shortest bond (to P)"}, "P3": {"Vzz_1e21_V_per_m2": -10.0, "asymmetry": 0.07, "Vzz_axis": "at 50° to its shortest bond (to P)"}, "P4": {"Vzz_1e21_V_per_m2": -8.89, "asymmetry": 0.21, "Vzz_axis": "at 60° to its shortest bond (to P)"}, "P5": {"Vzz_1e21_V_per_m2": 9.65, "asymmetry": 0.84, "Vzz_axis": "at 40° to its shortest bond (to P)"}, "P6": {"Vzz_1e21_V_per_m2": -9.51, "asymmetry": 0.24, "Vzz_axis": "at 71° to its shortest bond (to P)"}, "P7": {"Vzz_1e21_V_per_m2": -9.92, "asymmetry": 0.03, "Vzz_axis": "at 55° to its shortest bond (to P)"}, "P8": {"Vzz_1e21_V_per_m2": -9.37, "asymmetry": 0.34, "Vzz_axis": "at 64° to its shortest bond (to P)"}, "P9": {"Vzz_1e21_V_per_m2": -9.42, "asymmetry": 0.38, "Vzz_axis": "at 64° to its shortest bond (to P)"}, "P10": {"Vzz_1e21_V_per_m2": -9.47, "asymmetry": 0.37, "Vzz_axis": "at 70° to its shortest bond (to P)"}, "P11": {"Vzz_1e21_V_per_m2": -8.96, "asymmetry": 0.44, "Vzz_axis": "at 59° to its shortest bond (to P)"}, "P12": {"Vzz_1e21_V_per_m2": -9.63, "asymmetry": 0.06, "Vzz_axis": "at 50° to its shortest bond (to P)"}, "P13": {"Vzz_1e21_V_per_m2": -9.45, "asymmetry": 0.36, "Vzz_axis": "at 64° to its shortest bond (to P)"}, "P14": {"Vzz_1e21_V_per_m2": -9.42, "asymmetry": 0.23, "Vzz_axis": "at 70° to its shortest bond (to P)"}, "P15": {"Vzz_1e21_V_per_m2": -9.95, "asymmetry": 0.05, "Vzz_axis": "at 56° to its shortest bond (to P)"}}}, "ground_state": {"method": "r²SCAN+rVV10", "program": "dft", "energy_above_hull_meV_per_atom": 2, "magnetic_order": "none"}, "notes_on_the_results": {"notes": ["By Löwdin's projections, P15's p orbital along the axis of Vzz holds 1.36 electrons, and the two across it 0.96 each on average; P3's p orbital along the axis of Vzz holds 1.39 electrons, and the two across it 0.95 each on average; P7's p orbital along the axis of Vzz holds 1.36 electrons, and the two across it 0.96 each on average. These counts move charge from anions to cations, so they compare only between sites with like neighbours, and to about 0.03 electron. In our tests such counts followed large changes of a gradient, but not always those of about 10%.", "Where the asymmetry is near 1, Vzz's sign and axis say little."]}, "run_times": {"this_property": ["r²SCAN+rVV10 single point with electric field gradients (32 atoms, 60 k-points): 13 s on 16 vCPUs (AMD EPYC).", "r²SCAN+rVV10 single point (32 atoms, 60 k-points): 19 s on 16 vCPUs (AMD EPYC).", "Together these used 8.5 vCPU-minutes."]}}